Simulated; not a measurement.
{"formula": "Y2Ir7B3", "space_group": "P6/mmm", "property": "Bader charges", "method": {"name": "r²SCAN, with Bader's analysis of the density", "program": "our DFT code", "known_error": "In our tests on over 100 crystals, our DFT code's and VASP's mean charges of an element differed by 0.01 e in the median, and by about 0.3 e at most, in perchlorates, where our DFT code's match a calculation with all the electrons."}, "notes": ["Sites are numbered by element in the order of the structure's list, and are given only where an element's atoms differ by 0.05 e or more.", "A Bader charge is not an oxidation state: in a salt it's usually smaller, and in an alloy it also counts how the atoms share the space.", "Our own script averages the atoms' charges, and gives any maximum of the density on a bond between two like atoms of a non-metal or metalloid to those atoms.", "Electrons between the atoms, as in an electride, count as an atom's unless the density has a maximum there.", "The values leave out spin–orbit coupling."], "structure": {"cell": {"a": 5.478, "c": 13.289}, "sites": [["Y", "1a", 0, 0, 0], ["Y", "1b", 0, 0, 0.5], ["Y", "2e", 0, 0, 0.2618], ["Ir", "2c", "1/3", "2/3", 0], ["Ir", "6i", 0.5, 0, 0.163], ["Ir", "6i", 0.5, 0, 0.3876], ["B", "2d", "1/3", "2/3", 0.5], ["B", "4h", "1/3", "2/3", 0.2719]], "relaxed_in": "r²SCAN", "starting_structure": "a guess, made by putting other elements into another crystal's structure, and relaxing or resizing it with learned potentials"}, "values": {"mean_charges_e": {"Y": 1.82, "Ir": -0.56, "B": 0.1}, "charges_of_unlike_sites_e": {"Y1": 1.86, "Y2": 1.8, "Y3": 1.81, "Ir1": -0.43, "Ir2": -0.56, "Ir3": -0.6}, "mean_basin_volumes_Å3": {"Y": 14.1, "Ir": 17.9, "B": 6.5}}, "ground_state": {"method": "r²SCAN", "program": "our DFT code", "energy_above_hull_meV_per_atom": 34, "magnetic_order": "none"}, "run_times": {"this_property": ["Our DFT code, r²SCAN single point with Bader charges (24 atoms, 324 k-points): 32 s on 16 vCPUs (Intel Xeon)."]}}